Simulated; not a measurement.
{"property": "nucleation of a metal on a surface: a small cluster", "metal": "W", "atoms": 2, "substrate": "4H-SiC(0001), with one H on each top Si atom", "series": ["W clusters on 4H-SiC(0001), with one H on each top Si atom, by the number of atoms", "Clusters of 2 atoms on 4H-SiC(0001), with one H on each top Si atom, by the metal", "Clusters of 2 W atoms, by the substrate"], "slab": "The slab was cut from the bulk crystal, with 4 bilayers and an H-capped back. The lowest bilayer and its H are held. Its cell has 120 atoms. It ends on a hexagonally stacked bilayer, which is one of this polytype's two sorts of terrace.", "method": "Plane-wave PAW DFT, with a dipole correction, a 2×2 k-mesh and 0.03 eV of Gaussian smearing, from which the energies are extrapolated to none. r²SCAN+rVV10 (cutoff 510 eV) chose the structures. PBEsol (510 eV) and rev-vdW-DF2 (510 eV) relaxed those again wherever they give a value, with no wider search. All are on r²SCAN+rVV10's lattice. HSE06+D3(BJ) (510 eV) gives single points on r²SCAN+rVV10's structures. In the DFT code each final energy had a search for lower electronic states with collinear spins, which doesn't try every magnetic order. There is no spin–orbit, zero-point or thermal term, and no vibrations were calculated. The free atom is in each method's lowest state, which needn't be the real atom's.", "search": "The learned potentials PET-MAD-S v1.6.0 and PET-OMat-S v1.0.0 (with D3) and a third one relaxed 486 random, grown and altered starts, some of them as deep as the lone adatom, and any that split or came within 4.3 Å of its periodic image was dropped. r²SCAN+rVV10 at 450 eV on a 1×1 k-mesh shifted off Γ began to relax 12 of their low structures, and went on with 3, of which 2 had the full settings. A potential also chose some of the relaxations' steps, but every structure here ends on DFT's own forces (at most 0.06 eV/Å, or 0.08 in the other relaxed methods). The lone adatom was relaxed from a structure that another search had found.", "definitions": "On the learned potentials most of this metal's clusters break bonds of this surface, so flat and heaped ones aren't compared. The energies are of the lowest structure that was met by relaxing clusters onto the surface, and include any reaction, so the binding against free atoms is only a lower bound. A positive binding is a gain.", "known_errors": "This method missed our own marks against measurements. In r²SCAN+rVV10, dimers' binding on metals had a median error of 47% (0.09 eV; always guessing the measured median gives 34%), too strong in 6 of 14, with the right sign in 10 of 11 changes over 0.1 eV. Lone atoms' binding, nearly all on metals, had a median error of 26% (0.53 eV; always guessing the measured median gives 15%), too strong in 21 of 26, with the right sign in 48 of 62 changes over 0.1 eV. Whether the flat cluster of six is the lower gave the observed wetting in 50 of 59 pairs, and wrongly said 'wets' in 9 and 'does not wet' in 0, while guessing that metals alone are wetted gets 50. No nitride, silica or passivated face was among these. A search of twice the effort from another seed, on 5 random pairs of this sort, ended over 0.1 eV lower for 3 of 10 structures and as much higher for 1 (by at most 0.6 eV, or 4% of that one's binding against free atoms).", "doubts": ["Some of these results are doubtful; see the notes after them."], "energies_eV": {"binding per atom, against lone adatoms": {"r²SCAN+rVV10": 1.53, "PBEsol": 1.35, "rev-vdW-DF2": 1.46, "HSE06+D3(BJ)": 1.43}, "energy per atom over the bulk metal": {"r²SCAN+rVV10": 3.97, "PBEsol": 3.64, "rev-vdW-DF2": 3.78}, "binding per atom, against free atoms": {"r²SCAN+rVV10": 4.38, "PBEsol": 5.5, "rev-vdW-DF2": 4.95, "HSE06+D3(BJ)": 4.48}}, "agreement_on_the_sign": {"binding per atom, against lone adatoms": "all 4 methods agree"}, "structures_in_r²SCAN+rVV10": {"surface_cell_ang": [[10.65, 0.0], [-5.33, 9.22]], "lowest": {"shape": "a line", "distances_between_neighbours_ang": [2.48], "each_atom's_nearest_in_the_slab_ang": ["H 1.73, H 1.81, Si 2.43, Si 2.44, C 2.46", "H 1.73, H 1.82, Si 2.43, Si 2.44, C 2.46"], "heights_over_the_clean_slab's_highest_atom_but_H_ang": [1.79, 1.79], "slab_bonds_parted": {"H–Si": 3}, "largest_move_of_a_slab_atom_but_H_ang": 0.12, "bader_charge_e": 1.46, "atoms'_Hirshfeld_moments_muB": [0.0, 0.0], "moment_of_the_cell_muB": 0.0, "highest_filled_and_lowest_empty_level_on_the_mesh_from_the_vacuum_eV": [-5.01, -4.08], "binding_within_the_cluster_lifted_off_and_frozen_eV": 2.99, "binding_of_that_frozen_cluster_to_the_slab_eV": 5.78, "distance_to_its_periodic_image_ang": 8.6, "atoms_from_its_middle_ang": ["W 1.07 -0.62 0.00", "W -1.07 0.62 0.00"], "nearest_slab_atoms_ang": ["H -1.50 0.69 1.68", "H 1.34 -0.96 1.68", "H 0.57 0.98 0.69", "H -3.08 0.59 -0.29", "H 2.05 -2.37 -0.29", "Si -0.48 2.17 -1.78", "Si 2.12 0.67 -1.78", "Si -0.58 -1.00 -1.75", "C 1.24 -0.91 -2.44", "C -1.41 0.62 -2.44", "Si 2.11 -2.45 -1.85", "Si -3.17 0.60 -1.85"]}}, "states_in_HSE06+D3(BJ)": {"lowest": {"moment_of_the_cell_muB": 0.0, "highest_filled_and_lowest_empty_level_on_the_mesh_from_the_vacuum_eV": [-5.3, -3.74]}, "clean slab": {"band_edges_from_the_vacuum_on_a_3x3_mesh_through_Gamma_eV": [-6.5, -3.08]}}, "lone_adatom": {"binding_against_the_free_atom_eV": {"r²SCAN+rVV10": 2.86, "PBEsol": 4.16, "rev-vdW-DF2": 3.49, "HSE06+D3(BJ)": 3.05}, "in_r²SCAN+rVV10": {"each_atom's_nearest_in_the_slab_ang": ["H 1.67, H 1.67, H 1.75, C 2.45, Si 2.47, Si 2.48, Si 2.48"], "heights_over_the_clean_slab's_highest_atom_but_H_ang": [1.76], "slab_bonds_parted": {"H–Si": 3}, "largest_move_of_a_slab_atom_but_H_ang": 0.08, "bader_charge_e": 0.84, "atoms'_Hirshfeld_moments_muB": [0.0], "moment_of_the_cell_muB": 0.0, "highest_filled_and_lowest_empty_level_on_the_mesh_from_the_vacuum_eV": [-5.58, -3.87]}}, "free_atom's_unpaired_electrons": {"r²SCAN+rVV10": 6.0, "PBEsol": 6.0, "rev-vdW-DF2": 6.0, "HSE06+D3(BJ)": 6.0}, "bulk_metal_cohesive_energy_eV": {"r²SCAN+rVV10": 8.35, "PBEsol": 9.14, "rev-vdW-DF2": 8.73}, "clean_slab_in_r²SCAN+rVV10": {"band_edges_from_the_vacuum_on_a_3x3_mesh_through_Gamma_eV": [-6.13, -3.29]}, "notes_on_the_results": {"doubts": ["On the learned potentials, bonds of the slab parted under 100% of the clusters of four that were let down on it. Such structures are many, so a lower one may well have been missed, for the lone adatom too."]}, "run_times": ["relaxations with a learned potential, and not DFT, 3 runs (121 to 122 atoms): 5 to 16 s each on one shared H100.", "search for a cluster's structures on the learned potential PET-MAD-S v1.6.0, 2 runs (121 to 122 atoms): 459 to 983 s each on 8 vCPUs (AMD EPYC, Intel Xeon).", "search for a cluster's structures on the learned potential PET-OMat-S v1.0.0, 2 runs (121 to 122 atoms): 518 to 877 s each on 8 vCPUs (AMD EPYC, Intel Xeon).", "r²SCAN+rVV10 points of a first look at a cluster, in the DFT code, 7 runs (121 to 122 atoms): 155 to 341 s each on 8 vCPUs (AMD EPYC, AMD EPYC 9755, Intel Xeon).", "r²SCAN+rVV10 points of a first look at a cluster (first steps chosen on PET-MAD-S v1.6.0, corrected to them), in the DFT code, 4 runs (121 to 122 atoms): 99 to 502 s each on 8 vCPUs (AMD EPYC, Intel Xeon).", "r²SCAN+rVV10 points of a first look at a cluster (first steps chosen on PET-OMat-S v1.0.0, corrected to them), in the DFT code, 4 runs (121 to 122 atoms): 166 to 697 s each on 8 vCPUs (AMD EPYC, Intel Xeon).", "r²SCAN+rVV10 points that relax a cluster (first steps chosen on PET-MAD-S v1.6.0, corrected to them), in the DFT code, 4 runs (121 to 122 atoms): 80 to 144 s each on 8 vCPUs (AMD EPYC, AMD EPYC 9755).", "r²SCAN+rVV10 points that relax a cluster, with the search for lower states (first steps chosen on PET-MAD-S v1.6.0, corrected to them), in the DFT code, 3 runs (121 to 122 atoms): 175 to 735 s each on 16 vCPUs (AMD EPYC, Intel Xeon, Intel Xeon 6975P-C).", "search for a cluster's structures at the lone adatom's depth, on the learned potential PET-MAD-S v1.6.0 (122 atoms): 167 s on 16 vCPUs (Intel Xeon).", "search for a cluster's structures at the lone adatom's depth, on the learned potential PET-OMat-S v1.0.0 (122 atoms): 124 s on 16 vCPUs (AMD EPYC).", "r²SCAN+rVV10 points of a first look at a cluster (first steps chosen on PET-MAD-S v1.6.0, corrected to them), in the DFT code, 2 runs (122 atoms): 25 to 32 s each on one H100.", "r²SCAN+rVV10 points of a first look at a cluster (first steps chosen on PET-OMat-S v1.0.0, corrected to them), in the DFT code, 2 runs (122 atoms): 22 to 32 s each on one H100.", "r²SCAN+rVV10 points that relax a cluster (first steps chosen on PET-MAD-S v1.6.0, corrected to them), in the DFT code, 2 runs (122 atoms): 21 to 38 s each on one H100.", "r²SCAN+rVV10 points that relax a cluster, with the search for lower states (first steps chosen on PET-MAD-S v1.6.0, corrected to them), in the DFT code (122 atoms): 45 s on one H100.", "PBEsol points that relax a cluster, with the search for lower states (first steps chosen on PET-MAD-S v1.6.0, corrected to them), in the DFT code (122 atoms): 38 s on one H100.", "rev-vdW-DF2 points that relax a cluster, with the search for lower states (first steps chosen on PET-MAD-S v1.6.0, corrected to them), in the DFT code (122 atoms): 41 s on one H100.", "HSE06+D3(BJ) single point of a cluster on its slab, with the search for lower states, in the DFT code, 2 runs (121 to 122 atoms): 46 to 54 s each on one H100.", "r²SCAN+rVV10 single points of a cluster lifted off its slab, with the search for lower states, in the DFT code (2 atoms): 13 s on one H100.", "r²SCAN+rVV10 relaxation of a clean slab (120 atoms): 79 s on 16 vCPUs (AMD EPYC).", "test of whether clusters break a slab's bonds, on the learned potential PET-MAD-S v1.6.0 (124 atoms): 434 s on 4 vCPUs (AMD EPYC).", "test of whether clusters break a slab's bonds, on the learned potential PET-OMat-S v1.0.0 (124 atoms): 732 s on 4 vCPUs (AMD EPYC).", "drawing of a cluster's random starts, 5 runs (121 to 123 atoms): 1 to 3 s each on 4 vCPUs (AMD EPYC, Intel Xeon).", "r²SCAN+rVV10 points that relax a cluster (first steps chosen on PET-OMat-S v1.0.0, corrected to them), in the DFT code (121 atoms): 45 s on 8 vCPUs (AMD EPYC 9755).", "PBEsol relaxation of a clean slab, 2 runs (120 atoms): 12 to 90 s each on 16 vCPUs (AMD EPYC).", "PBEsol points that relax a cluster, with the search for lower states (first steps chosen on PET-MAD-S v1.6.0, corrected to them), in the DFT code (121 atoms): 199 s on 16 vCPUs (AMD EPYC).", "rev-vdW-DF2 relaxation of a clean slab, 2 runs (120 atoms): 23 to 136 s each on 16 vCPUs (AMD EPYC).", "rev-vdW-DF2 points that relax a cluster, with the search for lower states (first steps chosen on PET-MAD-S v1.6.0, corrected to them), in the DFT code (121 atoms): 153 s on 16 vCPUs (Intel Xeon 6975P-C).", "HSE06+D3(BJ) single point of a cluster on its slab, with the search for lower states, in the DFT code (121 atoms): 1,123 s on 32 vCPUs (Intel Xeon).", "r²SCAN+rVV10 points that relax a cluster, with the search for lower states, in the DFT code (121 atoms): 20 s on one H100.", "PBEsol points that relax a cluster, with the search for lower states, in the DFT code (121 atoms): 18 s on one H100.", "rev-vdW-DF2 points that relax a cluster, with the search for lower states, in the DFT code (121 atoms): 23 s on one H100.", "r²SCAN+rVV10 single point of a clean slab, with the search for lower states, in the DFT code (120 atoms): 78 s on 16 vCPUs (AMD EPYC).", "r²SCAN+rVV10 states of a free atom in the DFT code (1 atoms): 32 s on 8 vCPUs (AMD EPYC).", "r²SCAN+rVV10 relaxation of a bulk metal in the DFT code (1 atoms): 8 s on 8 vCPUs (AMD EPYC).", "r²SCAN+rVV10 single point of a clean slab, for its band edges, in the DFT code (120 atoms): 10 s on one H200.", "PBEsol single point of a clean slab, with the search for lower states, in the DFT code (120 atoms): 57 s on 16 vCPUs (AMD EPYC).", "PBEsol states of a free atom in the DFT code (1 atoms): 14 s on 8 vCPUs (AMD EPYC).", "PBEsol relaxation of a bulk metal in the DFT code (1 atoms): 8 s on 8 vCPUs (AMD EPYC).", "rev-vdW-DF2 single point of a clean slab, with the search for lower states, in the DFT code (120 atoms): 67 s on 16 vCPUs (AMD EPYC).", "rev-vdW-DF2 states of a free atom in the DFT code (1 atoms): 27 s on 8 vCPUs (AMD EPYC).", "rev-vdW-DF2 relaxation of a bulk metal in the DFT code (1 atoms): 9 s on 8 vCPUs (AMD EPYC).", "HSE06+D3(BJ) single point of a clean slab, with the search for lower states, in the DFT code (120 atoms): 38 s on one H200.", "HSE06+D3(BJ) states of a free atom in the DFT code (1 atoms): 36 s on 8 vCPUs (AMD EPYC).", "HSE06+D3(BJ) single point of a clean slab, for its band edges, in the DFT code (120 atoms): 13 s on one H200."]}